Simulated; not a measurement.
{"property": "nucleation of a metal on a surface: a small cluster, flat against heaped", "metal": "Pd", "atoms": 6, "substrate": "Pt(111)", "series": ["Pd clusters on Pt(111), by the number of atoms", "Clusters of 6 atoms on Pt(111), by the metal", "Clusters of 6 Pd atoms, by the substrate"], "slab": "The slab was cut from the bulk crystal, and its lowest 32 atoms are held. Its cell has 64 atoms.", "method": "Plane-wave PAW DFT, with a dipole correction, a 3×3 k-mesh and 0.15 eV of Gaussian smearing, from which the energies are extrapolated to none. r²SCAN+rVV10 (cutoff 570 eV) chose the structures. RPBE (420 eV) and PBEsol (420 eV) relaxed those again wherever they give a value, with no wider search. Each of these has its own lattice constant. In the DFT code each final energy had a search for lower electronic states with collinear spins, which doesn't try every magnetic order. There is no spin–orbit, zero-point or thermal term, and no vibrations were calculated. The free atom is in each method's lowest state, which needn't be the real atom's.", "search": "The learned potentials PET-MAD-S v1.6.0 and PET-OMat-S v1.0.0 (with D3) relaxed 200 random, grown and altered starts, and any that split or came within 4.3 Å of its periodic image was dropped. r²SCAN+rVV10 at 450 eV on a 2×2 k-mesh shifted off Γ began to relax 19 of their low structures, and went on with 7, of which 3 had the full settings. A potential also chose some of the relaxations' steps, but every structure here ends on DFT's own forces (at most 0.06 eV/Å, or 0.08 in the other relaxed methods).", "definitions": "A cluster is heaped if an atom sits on top of others, or stands over 1.2 Å above one and clearly further from the slab, so an upright one counts. Any other is called flat, and can be tilted, puckered or even three-dimensional. Either may be a saddle. One under which a bond of the slab has parted counts apart, as reacted. Reactions, alloying and defects weren't searched for. But for their difference, the energies are of the lower of flat and heaped, and a positive binding is a gain.", "known_errors": "This method missed our own marks against measurements. In r²SCAN+rVV10, dimers' binding on metals had a median error of 47% (0.09 eV; always guessing the measured median gives 34%), too strong in 6 of 14, with the right sign in 10 of 11 changes over 0.1 eV. Lone atoms' binding, nearly all on metals, had a median error of 26% (0.53 eV; always guessing the measured median gives 15%), too strong in 21 of 26, with the right sign in 48 of 62 changes over 0.1 eV. Whether the flat cluster of six is the lower gave the observed wetting in 50 of 59 pairs, and wrongly said 'wets' in 9 and 'does not wet' in 0, while guessing that metals alone are wetted gets 50. No nitride, silica or passivated face was among these. A search of twice the effort from another seed, on 25 random pairs of this sort, ended over 0.1 eV lower for 8 of 129 structures and as much higher for 1 (by at most 1.2 eV, or 11% of that one's binding against free atoms). It found 6 forms that the first hadn't, and missed 3. With a denser mesh (and a metal one layer thicker) or a wider sheet, the binding per atom of 12 clusters of four against free atoms moved by at most 0.09 eV (2%). Heaped less flat moved by at most 0.11 eV (10% of its mean size), but for one case whose new search missed the lowest heap, by 2.0 eV.", "doubts": ["Bulk Pd is magnetic in r²SCAN+rVV10 and RPBE, which the real metal isn't.", "Some of these results are doubtful; see the notes after them."], "energies_eV": {"heaped less flat, for the whole cluster (positive if flat is lower)": {"r²SCAN+rVV10": 0.84, "RPBE": 0.69, "PBEsol": 0.84}, "binding per atom, against lone adatoms": {"r²SCAN+rVV10": 0.27, "RPBE": 0.16, "PBEsol": 0.34}, "binding of the last atom, against a lone adatom": {"r²SCAN+rVV10": 0.43, "RPBE": 0.27, "PBEsol": 0.54}, "energy per atom over the bulk metal": {"r²SCAN+rVV10": 0.4, "RPBE": 0.25, "PBEsol": 0.44}, "binding per atom, against free atoms": {"r²SCAN+rVV10": 4.04, "RPBE": 2.84, "PBEsol": 4.01}, "binding against two clusters, of 4 and 2 atoms": {"r²SCAN+rVV10": 0.68, "RPBE": 0.43, "PBEsol": 0.84}, "binding against two clusters, of 3 and 3 atoms": {"r²SCAN+rVV10": 0.68, "RPBE": 0.41, "PBEsol": 0.84}}, "agreement_on_the_sign": {"heaped less flat, for the whole cluster (positive if flat is lower)": "all 3 methods agree", "binding per atom, against lone adatoms": "all 3 methods agree"}, "structures_in_r²SCAN+rVV10": {"surface_cell_ang": [[11.1, 0.0], [5.55, 9.62]], "flat": {"shape": "planar", "raised_atoms": 0, "distances_between_neighbours_ang": [2.71, 2.71, 2.71, 2.71, 2.71, 2.71, 2.74, 2.74, 2.74], "each_atom's_nearest_in_the_slab_ang": ["Pt 2.69, Pt 2.69, Pt 2.70", "Pt 2.62, Pt 2.62, Pt 2.63", "Pt 2.69, Pt 2.70, Pt 2.70", "Pt 2.69, Pt 2.69, Pt 2.70", "Pt 2.62, Pt 2.62, Pt 2.63", "Pt 2.62, Pt 2.62, Pt 2.63"], "heights_over_the_clean_slab's_highest_atom_but_H_ang": [2.08, 2.03, 2.08, 2.08, 2.03, 2.03], "largest_move_of_a_slab_atom_but_H_ang": 0.12, "bader_charge_e": 0.31, "atoms'_Hirshfeld_moments_muB": [0.1, 0.1, 0.1, 0.1, 0.1, 0.1], "moment_of_the_cell_muB": 5.8, "work_function_eV": 4.69, "binding_within_the_cluster_lifted_off_and_frozen_eV": 9.88, "binding_of_that_frozen_cluster_to_the_slab_eV": 14.37, "distance_to_its_periodic_image_ang": 5.7, "atoms_from_its_middle_ang": ["Pd -1.37 0.79 0.03", "Pd 0.00 3.13 -0.03", "Pd 1.37 0.79 0.03", "Pd 0.00 -1.58 0.03", "Pd 2.71 -1.56 -0.03", "Pd -2.71 -1.57 -0.02"], "nearest_slab_atoms_ang": ["Pt -1.40 -2.51 -2.08", "Pt -1.47 2.47 -2.08", "Pt 1.40 -2.51 -2.08", "Pt -2.87 0.04 -2.08", "Pt 2.88 0.05 -2.08", "Pt 1.48 2.46 -2.08", "Pt -4.21 -2.43 -2.01", "Pt 0.00 4.86 -2.01", "Pt 4.21 -2.43 -2.01", "Pt 0.00 0.00 -2.15"]}, "heaped": {"shape": "three-dimensional", "raised_atoms": 1, "distances_between_neighbours_ang": [2.55, 2.62, 2.62, 2.65, 2.73, 2.73, 2.78, 2.78, 2.85, 2.85], "each_atom's_nearest_in_the_slab_ang": ["Pt 2.56, Pt 2.69, Pt 2.75", "Pt 2.63, Pt 2.64, Pt 2.65", "Pt 2.60, Pt 2.65, Pt 2.66", "Pt 3.52", "Pt 2.56, Pt 2.69, Pt 2.76", "Pt 2.60, Pt 2.65, Pt 2.67"], "heights_over_the_clean_slab's_highest_atom_but_H_ang": [2.07, 2.01, 2.04, 3.32, 2.07, 2.04], "largest_move_of_a_slab_atom_but_H_ang": 0.16, "bader_charge_e": 0.34, "atoms'_Hirshfeld_moments_muB": [0.0, 0.0, 0.0, 0.0, 0.0, 0.0], "moment_of_the_cell_muB": 0.0, "work_function_eV": 4.85, "binding_within_the_cluster_lifted_off_and_frozen_eV": 11.25, "binding_of_that_frozen_cluster_to_the_slab_eV": 12.16, "distance_to_its_periodic_image_ang": 6.3, "atoms_from_its_middle_ang": ["Pd 2.40 -0.69 -0.19", "Pd 0.00 -2.23 -0.25", "Pd -1.33 1.82 -0.22", "Pd 0.00 -0.04 1.06", "Pd -2.40 -0.69 -0.19", "Pd 1.33 1.82 -0.22"], "nearest_slab_atoms_ang": ["Pt 1.39 -1.52 -2.39", "Pt -1.39 -1.52 -2.39", "Pt -1.39 3.46 -2.23", "Pt 1.40 3.46 -2.23", "Pt 0.00 -3.98 -2.21", "Pt 0.00 0.93 -2.32", "Pt -2.86 1.00 -2.23", "Pt 2.86 1.00 -2.23", "Pt 4.19 -1.46 -2.13", "Pt -4.19 -1.46 -2.13"]}}, "lone_adatom": {"binding_against_the_free_atom_eV": {"r²SCAN+rVV10": 3.78, "RPBE": 2.68, "PBEsol": 3.67}, "in_r²SCAN+rVV10": {"each_atom's_nearest_in_the_slab_ang": ["Pt 2.57, Pt 2.57, Pt 2.57"], "heights_over_the_clean_slab's_highest_atom_but_H_ang": [1.94], "largest_move_of_a_slab_atom_but_H_ang": 0.1, "bader_charge_e": 0.15, "atoms'_Hirshfeld_moments_muB": [0.0], "moment_of_the_cell_muB": 0.0, "work_function_eV": 5.29}}, "free_atom's_unpaired_electrons": {"r²SCAN+rVV10": 0.0, "RPBE": 0.0, "PBEsol": 0.0}, "bulk_metal_cohesive_energy_eV": {"r²SCAN+rVV10": 4.44, "RPBE": 3.09, "PBEsol": 4.44}, "clean_slab_in_r²SCAN+rVV10": {"work_function_eV": 5.83}, "other_runs": "Those of the lone adatom, the clean slab and the other references are in this pair's record of two atoms, and each smaller cluster's in its own.", "notes_on_the_results": {"doubts": ["The program questioned the state or energy of the lone adatom in r²SCAN+rVV10 (unconfirmed_nonmagnetic_state), the flat cluster of 5 in r²SCAN+rVV10 (unconfirmed_nonmagnetic_state), the heaped cluster of 5 in r²SCAN+rVV10 (unconfirmed_nonmagnetic_state), the heaped cluster in r²SCAN+rVV10 (unconfirmed_nonmagnetic_state) and the clean slab in r²SCAN+rVV10 (unconfirmed_nonmagnetic_state)."]}, "run_times": ["search for a cluster's structures on the learned potential PET-MAD-S v1.6.0 (70 atoms): 401 s on 8 vCPUs (AMD EPYC).", "search for a cluster's structures on the learned potential PET-OMat-S v1.0.0 (70 atoms): 222 s on 8 vCPUs (AMD EPYC).", "r²SCAN+rVV10 points of a first look at a cluster (first steps chosen on PET-MAD-S v1.6.0, corrected to them), in the DFT code, 11 runs (70 atoms): 18 to 20 s each on one H100.", "r²SCAN+rVV10 points of a first look at a cluster (first steps chosen on PET-OMat-S v1.0.0, corrected to them), in the DFT code, 8 runs (70 atoms): 16 to 17 s each on one H100.", "r²SCAN+rVV10 points that relax a cluster (first steps chosen on PET-OMat-S v1.0.0, corrected to them), in the DFT code, 2 runs (70 atoms): 19 to 20 s each on one H100.", "r²SCAN+rVV10 points that relax a cluster, with the search for lower states (first steps chosen on PET-MAD-S v1.6.0, corrected to them), in the DFT code, 2 runs (70 atoms): 83 to 91 s each on one H100.", "r²SCAN+rVV10 points that relax a cluster, with the search for lower states (first steps chosen on PET-OMat-S v1.0.0, corrected to them), in the DFT code (70 atoms): 82 s on one H100.", "RPBE points that relax a cluster, with the search for lower states (first steps chosen on PET-MAD-S v1.6.0, corrected to them), in the DFT code (70 atoms): 47 s on one H100.", "PBEsol points that relax a cluster, with the search for lower states (first steps chosen on PET-MAD-S v1.6.0, corrected to them), in the DFT code (70 atoms): 36 s on one H100.", "r²SCAN+rVV10 single points of a cluster lifted off its slab, with the search for lower states, in the DFT code, 2 runs (6 atoms): 13 to 14 s each on one H100.", "RPBE points that relax a cluster, with the search for lower states (first steps chosen on PET-OMat-S v1.0.0, corrected to them), in the DFT code (70 atoms): 34 s on one H100.", "PBEsol points that relax a cluster, with the search for lower states (first steps chosen on PET-OMat-S v1.0.0, corrected to them), in the DFT code (70 atoms): 28 s on one H100."]}